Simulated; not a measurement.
{"formula": "FrCuThS3", "space_group": "Cmcm", "property": "orbital make-up of the electronic states", "method": {"name": "r²SCAN+rVV10, with Löwdin's projections of the states", "program": "our DFT code", "known_error": "In our tests on 61 crystals, our DFT code and VASP agreed within 0.05 eV on a centre and 1 point on a share nine times in ten, but another choice of orbitals often changes a share by 10 to 60% of itself, and typically moves a centre by 0.1 eV, or by 0.3 for an early metal's d and 0.7 for a metal's p."}, "notes": ["Our DFT code projects the states on free atoms' orbitals, made orthogonal by Löwdin's method, and our own script averages over energy, so counts and shares are approximate.", "A shell's centre is the mean energy of the middle 80% of its filled states, over all its element's atoms, and its marks are the means around their 10% and 90% points. Its count includes its share of the bonds, so a formally empty shell has one too.", "Energies are from the valence-band top, and states are counted down to −12 eV, or −17 for Th 6d and S 3p. A shell may have gaps between its marks, so its centre is a mean and needn't be a level. Weight in a distant band can pull a mark far out, and the centre too.", "The shares of the highest filled and the lowest empty state are means over any states that are degenerate with them. Those within 0.3 eV can differ, since a flatter band nearby can outweigh that state.", "In reality the 5f states of Th are much changed by spin–orbit coupling and by correlation, which are left out, so their figures are only a rough guide.", "The rest of the states lies in shells that aren't named, such as most elements' outer s, or in no orbital, as between the atoms. Most metals' empty p shells aren't projected on, so their neighbours' counts and shares take in part of that weight.", "The d shell of Th is wide enough to take in part of the neighbours' states, so its weight in the filled states can be too high.", "The f shell of Th is empty in the free atom, so its count is mixed in from other states, and its weight in the filled states depends much on the projection.", "r²SCAN puts the empty f levels of Th too low, so their share of the lowest empty states can be too high.", "These states are calculated without spin–orbit coupling, which would split Th 5f and Th 6d.", "The remaining notes are on the crystal's structure and ground state.", "Nearly all the compounds of Fr from which the hull is built are copies of like elements' compounds, so a missing competing phase is likelier than usual.", "r²SCAN+rVV10 puts Cu's and Ag's filled d levels too high, so such a compound's gap is typically 0.6 to 1.1 eV too narrow, and can close."], "structure": {"cell": {"a": 4.1, "b": 15.488, "c": 10.586}, "sites": [["Fr", "4c", 0, 0.2602, 0.25], ["Cu", "4c", 0, 0.5346, 0.25], ["Th", "4a", 0, 0, 0], ["S", "4c", 0, 0.9486, 0.25], ["S", "8f", 0, 0.386, 0.5644]], "relaxed_in": "r²SCAN+rVV10", "starting_structure": "a guess, made by putting other elements into another crystal's structure, with its cell estimated from like compounds, by learned potentials and a fit to DFT's volumes"}, "values": {"filled_shells": {"Cu 3d": {"electrons_per_atom": 9.7, "centre_eV": -1.48, "lower_mark_eV": -3.0, "upper_mark_eV": -0.3}, "Th 6d": {"electrons_per_atom": 2.3, "centre_eV": null, "lower_mark_eV": null, "upper_mark_eV": -1.0}, "Th 5f": {"electrons_per_atom": 0.7, "centre_eV": -1.54, "lower_mark_eV": -4.7, "upper_mark_eV": -0.3}, "S 3p": {"electrons_per_atom": 4.7, "centre_eV": -2.41, "lower_mark_eV": -3.9, "upper_mark_eV": -0.6}}, "shares_within_0.3_eV_of_the_valence_band_top_percent": {"Cu 3d": 50, "S 3p": 41, "Th 5f": 4, "Th 6d": 2, "the rest": 3}, "shares_within_0.3_eV_of_the_conduction_band_bottom_percent": {"Th 6d": 62, "S 3p": 11, "Th 5f": 6, "Cu 3d": 1, "the rest": 20}, "shares_of_the_highest_filled_state_percent": {"S 3p": 50, "Cu 3d": 44, "Th 6d": 2, "Th 5f": 2, "the rest": 3}, "shares_of_the_lowest_empty_state_percent": {"Th 6d": 65, "S 3p": 9, "Cu 3d": 2, "the rest": 24}}, "ground_state": {"method": "r²SCAN+rVV10", "program": "our DFT code", "energy_above_hull_meV_per_atom": 0, "magnetic_order": "none"}, "notes_on_the_results": {"notes": ["Part of Th 6d lies far down, among the s bands, which pull its lower mark down to −12.2 eV, and can pull its centre too, which comes out at −3.99 eV, so neither is given as a value."]}, "run_times": {"this_property": ["Our DFT code, r²SCAN+rVV10 single point with density of states (12 atoms, 147 k-points, 1,176-point k-mesh for the density of states): 32 s on 16 vCPUs (AMD EPYC)."]}}